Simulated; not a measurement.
{"series": "Adsorption of the compounds MH4 on hydroxylated hexagonal La₂O₃(0001), with 10.0 OH per nm²", "what_changes": "the central atom M", "about": "These values are gathered from the members' own records, and the series may have further members that aren't given here. A pair of members is compared in the methods that have both. The methods disagree on it if two put it in opposite orders, each by more than any stated margin, and it's otherwise too close to tell if one is within that margin. Signs are counted likewise. A percentage is null where the mean size is within the margin. Agreement between methods doesn't show that they're right.", "quantities": [{"quantity": "adsorption energy, in eV", "methods_and_checks": ["Plane-wave PAW DFT, with one adsorbate in a periodic slab's cell. A learned potential proposed the poses, r²SCAN+rVV10 relaxed the best, and the other functionals took its lowest structure, which they relaxed again on metals and left as it was elsewhere, so another form may be lower in them. Each value is for the lowest structure found in which the adsorbate stays whole, counted from the clean slab and the free adsorbate, and is negative for binding. A member that reacted in every start, or in effect in its lowest structure, is missing. Reactions weren't searched for and no barrier was calculated, so a member with no remark on a lower product may be only metastable too. Members can also differ in their cell, as each one's coverage shows, and unlike surfaces in their slab's thickness and in how fully they're ended."], "members": [{"member": "CH4", "note": "0.8 per nm²; no bond to the surface; counted from a metastable form of the clean slab; its class is unchecked against measurements", "r²SCAN+rVV10": -0.23, "rev-vdW-DF2": -0.17, "RPBE-D3": -0.25, "HSE06-D3": -0.26, "ωB97M-V": -0.23}, {"member": "SiH4", "note": "0.8 per nm²; Si bonded to the surface's O at 1.94 Å; counted from a metastable form of the clean slab; its class is unchecked against measurements", "r²SCAN+rVV10": -0.39, "rev-vdW-DF2": -0.25, "RPBE-D3": -0.23, "HSE06-D3": -0.56, "ωB97M-V": -0.38}, {"member": "GeH4", "note": "0.8 per nm²; H partly bonded to the surface's La at 2.90 Å; counted from a metastable form of the clean slab; its class is unchecked against measurements", "r²SCAN+rVV10": -0.35, "rev-vdW-DF2": -0.26, "RPBE-D3": -0.32, "HSE06-D3": -0.45, "ωB97M-V": -0.35}], "agreement": {"margin": 0.05, "all methods": {"on_each_member's_sign": {"agree": 3, "disagree": 0}, "on_each_pair's_order": {"agree": 1, "disagree": 1, "too_close_to_tell": 1}}, "rev-vdW-DF2 against r²SCAN+rVV10": {"on_each_member's_sign": {"agree": 3, "disagree": 0}, "on_each_pair's_order": {"agree": 2, "disagree": 0, "too_close_to_tell": 1}, "mean_difference": 0.0967, "mean_absolute_difference_as_percent_of_the_mean_size": 29.9, "mean_absolute_difference_in_changes_between_members_as_percent_of_their_mean_size": 50.0}, "RPBE-D3 against r²SCAN+rVV10": {"on_each_member's_sign": {"agree": 3, "disagree": 0}, "on_each_pair's_order": {"agree": 1, "disagree": 0, "too_close_to_tell": 2}, "mean_difference": 0.0567, "mean_absolute_difference_as_percent_of_the_mean_size": 21.6, "mean_absolute_difference_in_changes_between_members_as_percent_of_their_mean_size": 112.5}, "HSE06-D3 against r²SCAN+rVV10": {"on_each_member's_sign": {"agree": 3, "disagree": 0}, "on_each_pair's_order": {"agree": 2, "disagree": 0, "too_close_to_tell": 1}, "mean_difference": -0.1, "mean_absolute_difference_as_percent_of_the_mean_size": 30.9, "mean_absolute_difference_in_changes_between_members_as_percent_of_their_mean_size": 87.5}, "ωB97M-V against r²SCAN+rVV10": {"on_each_member's_sign": {"agree": 3, "disagree": 0}, "on_each_pair's_order": {"agree": 2, "disagree": 0, "too_close_to_tell": 1}, "mean_difference": 0.00333, "mean_absolute_difference_as_percent_of_the_mean_size": 1.0, "mean_absolute_difference_in_changes_between_members_as_percent_of_their_mean_size": 6.3}}}]}